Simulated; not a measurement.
{"formula": "CaPdAs2", "space_group": "Cmcm", "property": "plasma frequency and Fermi velocity", "method": {"name": "r²SCAN", "program": "The DFT code and BoltzTraP2 26.3.1", "known_error": "In our tests on 28 metals, its plasma frequencies missed the measured ones by 13% in the median and were mostly too high, most of all in the magnets Fe and FeSn, at 1.7 and 2.6 times the measured."}, "notes": ["BoltzTraP2 interpolated the bands from 600 irreducible k-points. The sums over the Fermi surface are at 300 K, without spin–orbit coupling. The plasma frequency is Drude's, unscreened. All electrons are taken to have one mean free path λ, which isn't calculated. Correlations that make electrons heavier are left out."], "values": {"plasma_frequency_eV": 4.92, "rms_fermi_velocity_1e5_m_per_s": 7.72, "resistivity_times_mean_free_path_1e-16_ohm_m2": 16.8, "lowest_plasma_frequency_eV": 2.79, "highest_plasma_frequency_eV": 6.58, "resistivity_times_mean_free_path_along_best_axis_1e-16_ohm_m2": 10.8, "resistivity_times_mean_free_path_along_worst_axis_1e-16_ohm_m2": 38.9}, "structure": {"cell": {"a": 4.282, "b": 16.763, "c": 4.647}, "sites": [["Ca", "4c", 0, 0.1053, 0.25], ["Pd", "4c", 0, 0.3214, 0.25], ["As", "4c", 0, 0.4681, 0.25], ["As", "4c", 0, 0.7429, 0.25]], "relaxed_in": "r²SCAN", "starting_structure": "a guess, made by putting other elements into another crystal's structure, and relaxing or resizing it with learned potentials"}, "ground_state": {"method": "r²SCAN", "program": "dft", "energy_above_hull_meV_per_atom": 70, "magnetic_order": "none"}, "notes_on_the_results": {"notes": ["The plasma frequency is 6.58 eV along c, 4.63 along a and 2.79 along b, with a root mean square of 4.92. On their own k-mesh, these sums have 0.32 states per eV and atom at the Fermi level.", "The resistivity times λ is 10.8 × 10⁻¹⁶ Ω m² along c, 16.6 along a and 38.9 along b, with a harmonic mean of 16.8."]}, "run_times": {"this_property": ["r²SCAN single point with band energies (8 atoms, 280 k-points, bands at 96 k-points): 27 s on 4 vCPUs (AMD EPYC).", "r²SCAN single point with band energies, 4 runs (8 atoms, 280 k-points): from 9 s (bands at 216 k-points) to 17 s (bands at 320 k-points) on 16 vCPUs (AMD EPYC), summing to 56 s.", "BoltzTraP2, band interpolation and Boltzmann transport, 3 runs (8 atoms, 5 bands): from 5 s (96 irreducible k-points) to 9 s (600 irreducible k-points) on 4 vCPUs (AMD EPYC), summing to 21 s.", "Together these used 18 vCPU-minutes."]}}